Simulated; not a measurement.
{"property": "segregation of a dopant, solute or vacancy to a planar fault", "host": "GaN", "host_structure": "wurtzite", "fault": "inversion domain boundary of the type IDB* on (1 0 -1 0)", "guest": "Y on a site of Ga, neutral", "series": ["Guests on sites of Ga at the inversion domain boundary of the type IDB* on (1 0 -1 0) in wurtzite GaN"], "definition": "A segregation energy is that of the cell with the guest at a site, less that with it at the reference, 7.4 Å from the fault's middle. A negative one means that the fault binds the guest. The two elements change places across the boundary, and one side is shifted by c/2, so that as built no like atoms bond. The record is for this charge alone, which needn't be the stable one.", "method": "r²SCAN, with plane waves and PAW, in a fixed periodic cell of 288 sites, in which the faults lie 17 Å apart and the guest 9.6 Å from its images. The learned potential PET-MAD, which knows no charge, relaxed 24 starts, with the guest or its neighbours pushed off each site. r²SCAN relaxed every atom, from each ideal site, shaken and without symmetry. The plane waves faded out smoothly about a cutoff of 510 eV, with Gaussian smearing of 0.01 eV, and energies are taken to zero width. The k-mesh was 2×2×1, shifted off Γ. The DFT code's search for lower electronic states ran on each final structure, and included magnetic ones. HSE06 and PBEsol repeated the main sites as single points on r²SCAN's structures, at 480 and 480 eV. The structures were scaled by 1.000 for PBEsol, which brings the pure host to that functional's own volume. There is no spin–orbit coupling, and no vibration or temperature. Neighbours are listed out to 2.37 Å, or to 1.22 times the nearest one's distance if that is more.", "known_errors": "No segregation energy has been checked against a measurement. Wider or longer cells moved ten guests' energies by 0.003 eV (3%) on average, and at most by 0.019. A search with about three times the starts, and harder shakes, changed one of 32 cases drawn at random by over 0.01 eV: an interstitial H, by 0.08. None of those guests had a lone pair.", "segregation_energy_on_the_site_nearest_the_fault's_middle_eV": {"r2SCAN": -0.142, "HSE06": -0.134, "PBEsol": -0.149}, "agreement": "The methods agree on the sign. They span 0.015, or 11% of their mean size.", "sites": [{"height_ang": -0.98, "segregation_energy_eV": {"r2SCAN": -0.142, "HSE06": -0.134, "PBEsol": -0.149}, "r2SCAN": {"without_the_guest": {"neighbours_ang": "2 N at 1.928, 1 N at 1.948, 1 N at 1.982", "bader_charge_e": 1.67}, "neighbours_ang": "2 N at 2.164, 1 N at 2.180, 1 N at 2.281", "move_off_the_site_ang": 0.24, "bader_charge_e": 2.0, "gap_on_a_mesh_that_misses_the_band_edges_eV": 3.35}}, {"height_ang": -1.85, "segregation_energy_eV": {"r2SCAN": 0.076, "HSE06": 0.076, "PBEsol": 0.067}, "r2SCAN": {"without_the_guest": {"neighbours_ang": "2 N at 1.925, 1 N at 1.945, 1 N at 1.955", "bader_charge_e": 1.68}, "neighbours_ang": "2 N at 2.152, 1 N at 2.192, 1 N at 2.197", "move_off_the_site_ang": 0.05, "bader_charge_e": 2.0, "gap_on_a_mesh_that_misses_the_band_edges_eV": 3.37}}, {"height_ang": -3.71, "segregation_energy_eV": {"r2SCAN": -0.029}, "r2SCAN": {"without_the_guest": {"neighbours_ang": "2 N at 1.944, 2 N at 1.952", "bader_charge_e": 1.67}, "neighbours_ang": "2 N at 2.173, 1 N at 2.196, 1 N at 2.201", "move_off_the_site_ang": 0.08, "bader_charge_e": 2.0, "gap_on_a_mesh_that_misses_the_band_edges_eV": 3.36}}, {"height_ang": -4.61, "segregation_energy_eV": {"r2SCAN": 0.006}, "r2SCAN": {"without_the_guest": {"neighbours_ang": "3 N at 1.945, 1 N at 1.955", "bader_charge_e": 1.67}, "neighbours_ang": "2 N at 2.172, 1 N at 2.185, 1 N at 2.204", "move_off_the_site_ang": 0.05, "bader_charge_e": 2.0, "gap_on_a_mesh_that_misses_the_band_edges_eV": 3.37}}, {"height_ang": -6.46, "segregation_energy_eV": {"r2SCAN": -0.002}, "r2SCAN": {"without_the_guest": {"neighbours_ang": "3 N at 1.946, 1 N at 1.953", "bader_charge_e": 1.67}, "neighbours_ang": "2 N at 2.174, 1 N at 2.185, 1 N at 2.203", "move_off_the_site_ang": 0.06, "bader_charge_e": 2.0, "gap_on_a_mesh_that_misses_the_band_edges_eV": 3.37}}, {"height_ang": -7.37, "role": "the reference", "stands_at_eV": 0.0, "r2SCAN": {"without_the_guest": {"neighbours_ang": "3 N at 1.945, 1 N at 1.954", "bader_charge_e": 1.67}, "neighbours_ang": "2 N at 2.174, 1 N at 2.184, 1 N at 2.203", "move_off_the_site_ang": 0.06, "bader_charge_e": 2.0, "gap_on_a_mesh_that_misses_the_band_edges_eV": 3.37}}], "relaxation_volume_at_the_reference_from_the_cell's_pressure_r2SCAN_ang3": 11.5, "clean_fault_r2SCAN": {"energy_mJ_per_m2": 323, "expansion_along_the_normal_ang": 0.044, "volume_for_each_site_ang3": 11.41}, "perfect_crystal_r2SCAN": {"space_group": "P6_3mc (186)", "unstrained_cell_to_which_the_indices_refer": {"a_ang": 3.184, "b_ang": 3.184, "c_ang": 5.184, "alpha": 90.0, "beta": 90.0, "gamma": 120.0}, "bulk_modulus_at_fixed_shape_and_sites_GPa": 197, "unstrained_gap_eV": 2.37}, "structures_r2SCAN": {"about": "The atoms are those nearest the guest, in Å from it, with z along the fault's normal.", "cell_ang": [[9.551, 0.0, 0.0], [0.0, 10.369, 0.0], [0.0, 0.0, 33.174]], "at_a_height_of_-0.98_ang": ["Y 0.000 0.000 0.000", "N -1.803 0.477 -1.099", "N 1.803 0.477 -1.099", "N 0.000 -0.224 2.168", "N 0.000 -2.281 -0.003", "N 0.000 2.853 -0.058", "Ga 0.000 -2.170 1.941", "Ga -1.663 2.390 -1.002", "Ga 1.663 2.390 -1.002", "Ga 3.224 -0.238 -0.077", "Ga -3.224 -0.238 -0.077", "Ga -1.635 -0.246 -2.858", "Ga 1.634 -0.246 -2.858", "Ga -1.622 0.448 2.873", "Ga 1.622 0.448 2.873", "Ga 1.582 -2.850 -0.927", "Ga -1.582 -2.850 -0.927", "Ga 0.000 3.013 1.915"], "at_the_reference": ["Y 0.000 0.000 0.000", "N 1.778 0.655 1.066", "N -1.778 0.655 1.066", "N 0.000 0.659 -2.082", "N 0.000 -2.203 0.013", "N 0.000 3.101 0.010", "Ga 0.000 2.574 -1.897", "Ga 1.641 2.572 0.971", "Ga -1.641 2.572 0.971", "Ga 3.220 -0.058 0.032", "Ga -3.220 -0.058 0.032", "Ga 1.611 -0.054 -2.825", "Ga -1.611 -0.054 -2.825", "Ga 1.634 -0.054 2.839", "Ga 0.000 -2.705 -1.847", "Ga -1.635 -0.054 2.838", "Ga 1.604 -2.709 0.946", "Ga -1.604 -2.709 0.946"]}, "run_times": ["r²SCAN relaxation of the perfect crystal, in the DFT code (4 atoms): 12 s on 8 vCPUs (AMD EPYC).", "a search of a boundary's structures on the learned potential PET-MAD (48 atoms): 48 s on 16 vCPUs (AMD EPYC).", "r²SCAN relaxation of a fault, with single points of it and of the perfect crystal, in the DFT code (48 atoms): 442 s on 16 vCPUs (AMD EPYC).", "a search of a guest's sites and forms on the learned potential PET-MAD (288 atoms): 188 s on 16 vCPUs (AMD EPYC).", "r²SCAN runs of the wide cell without a guest, in the DFT code, 2 runs (288 atoms): 58 to 311 s each on 16 vCPUs (AMD EPYC, Intel Xeon).", "r²SCAN relaxation and single point of a guest at one site, in the DFT code, 6 runs (288 atoms): 765 to 2,030 s each on 16 vCPUs (AMD EPYC, Intel Xeon).", "HSE06 single points on r²SCAN's structures, in the DFT code (288 atoms): 6,916 s on 32 vCPUs (AMD EPYC 9755).", "PBEsol search for the perfect crystal's volume, in the DFT code (4 atoms): 4 s on 8 vCPUs (AMD EPYC).", "PBEsol single points on r²SCAN's structures, in the DFT code, 3 runs (288 atoms): 353 to 392 s each on 16 vCPUs (Intel Xeon 6975P-C)."]}